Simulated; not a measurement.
{"film": "amorphous In–W oxide (In:W = 14:1)", "defect": "one H in an oxygen vacancy", "series": "Single H atoms in oxygen vacancies in amorphous In–W oxide (In:W = 14:1), from site to site", "method": "Plane-wave PAW DFT in our DFT code, at the one k-point (¼, ¼, ¼) and at the film's own fixed lattice. r²SCAN found the structures, with the middle of a smooth cutoff at 330 eV in the searches and then at 540 eV. HSE06, DD-PBE0 and HISS are single points at those structures, at 510 eV. DD-PBE0 has 1/ε∞ = 0.24 of exact exchange, by the film's calculated ε∞, and HISS is a double range-separated hybrid. An even number of electrons was relaxed without spin, and then tested for a lower magnetic state in r²SCAN, but in the hybrids' single points only at saddles with a narrow gap, and where W has about a fifth or more of r²SCAN's highest filled level. \"HSE06, relaxed\" is no single point, but has each structure converged again in HSE06. At each charge DFT relaxed starting structures about the site, and for a full shell that stayed there a learned potential proposed more. The lowest form at the site was taken, which needn't be the lowest in the cell. Where hops were searched, it then settled, step by step, into any lower minimum that it reaches with its electrons kept, either over less than 0.2 eV or, if that minimum is no hop away, by a way no higher than its lowest hop. Values are for the settled form unless they say otherwise. No search was made for single electrons on one or two W ions, which r²SCAN may not hold. Only forms with the H on metal were searched, and a hydroxyl beside trapped electrons may lie lower, as one did by 1.1 eV in r²SCAN in a cell of amorphous SnO₂. Further electrons count as the defect's if a metal within 4.2 Å of the H has a good share of them, so their trap may be a new bond beside it. Some starts at −1 moved metals, an O or the H by 1 to 3 Å to make room for one, and how fast such a form arises is unknown. The learned potential followed up only the first round of those starts, and only where that gave a new or lower form. A hop moves an O or H by over 1.5 Å to another site, or changes what an H is bonded to. It keeps any trapped electrons at every minimum and saddle on its way, and in r²SCAN has a barrier back of at least 0.15 eV. Its barrier is r²SCAN's highest saddle over the start, with no zero-point energy or correction for images. Where it has several, those within 0.1 eV of that one were tested too, and some lower ones, as where its prefactor is large. Its rate adds the waiting time over any of them that lengthens the wait by a quarter or more in some method. An untested one may still be the slowest. A rate is along that one way, and counts no time in any minimum but the start. A hop's end may fall further. A single hop may be undone, so these aren't the activation energies of diffusion. Climbing-image nudged elastic bands (NEBs) ran towards the likeliest neighbouring minima. A saddle was sought at each hump, and any that converged was relaxed down both sides, until saddles, or NEBs with no hump, joined the two ends, or a few rounds had run. The lowest hops found are given, with each sort of end in turn. Rates are from harmonic transition-state theory with quantum modes and no thermal expansion, times Skodje and Truhlar's tunnelling factor for a parabolic barrier. A prefactor is one saddle's rate divided by exp(−barrier/kT), so it includes the zero-point energy, which the barrier leaves out. Every method's rate has r²SCAN's prefactor, in which any other mode within 15 cm⁻¹ of zero counts as 15. The modes are the whole cell's, at the lower cutoff. Structures and charges are r²SCAN's. A metal counts as bonded to O and to H within 2.65 and 2.45 Å for In and 2.55 and 2.25 Å for W. A bond to O is broken or made if it passes that by 0.15 Å on both sides. Coordinates are in Å from the O, the vacant site, the H or the middle of two H.", "film's_making": "The film is modelled by 6 cubic and periodic cells of 156 atoms, with no surface and no hydrogen of their own. They're fully oxidised (In at +3, W at +6), so no cation dopes them, and they have no carriers. A learned potential cooled each from a melt, at 30 K/ps from 1,900 to 700 K, at no pressure. Its cations began mixed at random, and cells so small can't show whether they would separate. 1 more of this film's cells was dropped for beginning to crystallise. r²SCAN relaxed the cells to zero pressure, though a cube keeps a shear stress, mostly of 1 to 2 GPa, and aged them: it put a vacancy (neutral, and +2) or a proton at each O, or a hydride beside each metal atom, relaxed, undid that and relaxed again, and kept forms that were over 0.04 eV lower with no O–O or metal–metal bond. A wider search can still find lower ones. A sputtered or ALD film isn't made so, and its structure may differ.", "known_errors": "A random sample of defects was repeated, across some tens of amorphous oxides of In or Sn with various other cations. At the same structures, 55 r²SCAN barriers differed in VASP by 0.04 eV (root mean square; 5% of their mean). Against the RPA at the same structures, 227 barriers differed by 14% of their mean in r²SCAN, 8% in HSE06, 7% in DD-PBE0 and 18% in HISS (root mean squares). On average r²SCAN's were 7% lower, and HISS's 7% higher. The following tests are of the same methods in amorphous In–Ga–Zn oxides, and not in this film. At 34 sites r²SCAN's search was repeated with twice the effort and another seed. Of their 50 lowest barriers, 37 stayed within 0.05 eV. The rest moved by a median of 24%, and three several-fold, mostly as the defect began in another form. At the full cutoff and with opposite finite differences, 12 hops' r²SCAN prefactors moved by 0.08 of a decade (root mean square; 20%), but the harmonic approximation itself wasn't tested. Converged again in cells eight times as large, in r²SCAN at the lower cutoff, 61 barriers moved by 0.10 eV (root mean square; 12% of their mean), and most where the defect rearranges the film widely. Nine more had saddles whose filled level lay over r²SCAN's conduction edge or within 0.3 eV of it, and at least four of those ionised. Even with their electrons kept at the defect, the nine fell by 25% on average (17% in HSE06 at those structures), and two by over 75%.", "lab_check": "Nothing that this method gives for defects in this film has been checked against measurements. Against six measured amorphous oxides with Sn or Mg, HSE06's gaps were on average 31% too narrow, and HISS's and DD-PBE0's 12 and 15% off (root mean squares). What follows is of the same method in oxides of In, Ga and Zn alone. We found no measured barrier or rate that is known to be this defect's, so these values are unchecked. Models of films' anneals and transistors' drift that were built on like calculations have missed their tests against measurements.", "cell": {"atoms": "In56 W4 O96", "side_Å": 12.8, "film's_density_g/cm³": 7.04}, "site": "cell 3, site 133 (In4), an O that was chosen at random, apart from its cell's others", "charges": [{"charge": "+1", "start": {"vacant_O_site_in_the_perfect_film": {"its_metals_(and_how_many_O_each_has)": "In at 2.17 Å (6 O), In at 2.19 Å (5 O), In at 2.20 Å (5 O), In at 2.42 Å (6 O)", "Bader_charge_e": -1.27, "electron's_potential_energy_over_the_mean_at_O_eV": -0.49}, "hydrogen_is": "H on metal", "hydrogen": [{"nearest_O_Å": 2.63, "its_metals": "In at 1.91 Å (5 O), In at 2.06 Å (5 O)", "Bader_charge_e": -0.46}]}, "search": "36 relaxations at neighbouring places, 21 NEBs and 25 saddles", "ionising": "It can give electrons to the conduction band, as it becomes a hydroxyl. In r²SCAN the lowest such way found has its top 0.87 eV over the start. That is only an upper bound, and has no rate, since the band lies well over its true edge at this k-point. That way is lower than any hop that was found at this charge, so in r²SCAN it would probably ionise first.", "hops": [{"hop": "from H on metal to a hydroxyl", "saddles_on_the_way": 2, "H_moves_Å": [1.75], "film's_change": {"furthest_move": "O by 0.77 Å", "move_over_0.5_Å": "1 O", "bonds_broken": "1 In–O", "bonds_made": "1 In–O"}, "saddle": {"its_unstable_mode_moves_most": "H", "hydrogen": [{"nearest_O_Å": 1.446, "next_O_Å": 2.65, "between_those_O_Å": 2.96, "nearest_O's_metals": "In at 2.15 Å (5 O), In at 2.20 Å (5 O), In at 2.30 Å (6 O), In at 2.63 Å (6 O)", "its_metals": "In at 2.01 Å (4 O), In at 2.44 Å (5 O)", "Bader_charge_e": -0.05}], "atoms_within_3.5_Å_of_the_moving_H_xyz": "H 0.00 0.00 0.00; O -0.02 -1.36 -0.48; In -1.03 1.62 -0.60; In 2.16 -1.04 -0.47; O -2.59 0.10 -0.53; O -0.63 0.57 -2.56; O -0.33 -0.93 2.53; In 0.59 1.05 2.62; In -0.83 -2.53 1.13; In -1.78 -1.22 -1.96; O 2.18 -0.83 -2.60", "imaginary_wavenumber_cm⁻¹": 1362}, "end": {"hydrogen_is": "a hydroxyl", "hydrogen": [{"nearest_O_Å": 0.981, "next_O_Å": 2.41, "between_those_O_Å": 2.91, "nearest_O's_metals": "In at 2.22 Å (5 O), In at 2.27 Å (5 O), In at 2.38 Å (6 O)", "Bader_charge_e": 0.53}], "trapped_electrons": {"of_the_highest_filled_level": "In with 4 O has 16% (and gains 0.57 e), In with 5 O has 10% (and gains 0.31 e)", "closest_of_those_metals": "In–In at 3.54 Å, against 3.75 in the perfect film"}}, "end_over_the_start_eV": {"r²SCAN": 0.83, "HSE06": 0.75, "DD-PBE0": 0.77, "HISS": 0.97, "HSE06, relaxed": 0.74}, "barrier_eV": {"r²SCAN": 1.62, "HSE06": 1.64, "DD-PBE0": 1.64, "HISS": 1.84, "HSE06, relaxed": 1.63}, "barrier's_range_across_methods": {"eV": 0.22, "percent_of_their_mean": 13}, "zero-point_change_eV": -0.06, "rates": {"100 °C": {"prefactor_THz": 1800.0, "log10_of_the_rate_per_second": {"r²SCAN": -6.7, "HSE06": -6.9, "DD-PBE0": -7.0, "HISS": -9.7, "HSE06, relaxed": -6.8}, "range_in_decades": 3.0, "H's_rate_over_D's": 4.2}, "250 °C": {"prefactor_THz": 550.0, "log10_of_the_rate_per_second": {"r²SCAN": -0.9, "HSE06": -1.0, "DD-PBE0": -1.1, "HISS": -3.0, "HSE06, relaxed": -1.0}, "range_in_decades": 2.1, "H's_rate_over_D's": 2.1}, "400 °C": {"prefactor_THz": 380.0, "log10_of_the_rate_per_second": {"r²SCAN": 2.4, "HSE06": 2.3, "DD-PBE0": 2.3, "HISS": 0.8, "HSE06, relaxed": 2.4}, "range_in_decades": 1.6, "H's_rate_over_D's": 1.7}}}, {"hop": "from H on metal to a hydroxyl", "saddles_on_the_way": 3, "H_moves_Å": [2.64], "film's_change": {"furthest_move": "In by 1.07 Å", "move_over_0.5_Å": "7 In and 15 O", "bonds_broken": "13 In–O", "bonds_made": "14 In–O"}, "saddle": {"its_unstable_mode_moves_most": "H", "hydrogen": [{"nearest_O_Å": 1.546, "its_metals": "In at 2.01 Å (4 O), In at 2.16 Å (4 O)", "Bader_charge_e": -0.15}], "atoms_within_3.5_Å_of_the_moving_H_xyz": "H 0.00 0.00 0.00; O -0.98 -0.03 1.20; In 1.54 -0.90 0.92; In -0.74 0.15 -2.02; O -1.72 1.64 -0.96; O 1.70 1.76 1.05; O 0.11 -2.62 1.01; In 1.93 1.83 -1.06; In -2.02 -1.96 1.19; In -2.64 1.39 0.90; O -2.15 -1.41 -1.96; O 1.26 -0.91 3.02; In -0.73 -0.04 3.34", "imaginary_wavenumber_cm⁻¹": 1308}, "end": {"hydrogen_is": "a hydroxyl", "hydrogen": [{"nearest_O_Å": 1.029, "next_O_Å": 1.47, "between_those_O_Å": 2.48, "nearest_O's_metals": "In at 2.16 Å (6 O), In at 2.26 Å (6 O), In at 2.32 Å (6 O)", "Bader_charge_e": 0.63}], "trapped_electrons": {"of_the_highest_filled_level": "In with 4 O has 14% (and gains 0.51 e), In with 6 O has 11% (and gains 0.34 e), In with 4 O has 9% (and gains 0.33 e)", "closest_of_those_metals": "In–In at 3.03 Å, against 3.22 in the perfect film"}}, "end_over_the_start_eV": {"r²SCAN": -0.02, "HSE06": 0.01, "DD-PBE0": 0.0, "HISS": 0.24, "HSE06, relaxed": 0.0}, "barrier_eV": {"r²SCAN": 1.74, "HSE06": 1.77, "DD-PBE0": 1.77, "HISS": 1.98, "HSE06, relaxed": 1.77}, "barrier's_range_across_methods": {"eV": 0.24, "percent_of_their_mean": 13}, "zero-point_change_eV": -0.09, "rates": {"100 °C": {"prefactor_THz": 40000.0, "log10_of_the_rate_per_second": {"r²SCAN": -6.9, "HSE06": -7.4, "DD-PBE0": -7.3, "HISS": -10.1, "HSE06, relaxed": -7.3}, "range_in_decades": 3.2, "H's_rate_over_D's": 3.7}, "250 °C": {"prefactor_THz": 13000.0, "log10_of_the_rate_per_second": {"r²SCAN": -0.6, "HSE06": -1.0, "DD-PBE0": -1.0, "HISS": -3.0, "HSE06, relaxed": -0.9}, "range_in_decades": 2.3, "H's_rate_over_D's": 2.1}, "400 °C": {"prefactor_THz": 8700.0, "log10_of_the_rate_per_second": {"r²SCAN": 2.9, "HSE06": 2.7, "DD-PBE0": 2.7, "HISS": 1.1, "HSE06, relaxed": 2.7}, "range_in_decades": 1.8, "H's_rate_over_D's": 1.7}}, "notes": ["Its prefactor is unusually large, as the modes are much softer at the saddle. The harmonic rate may be too high, or another of its saddles may limit it."]}, {"hop": "from H on metal to a hydroxyl", "saddles_on_the_way": 1, "H_moves_Å": [3.97], "film's_change": {"furthest_move": "In by 0.66 Å", "move_over_0.5_Å": "1 In and 2 O", "bonds_broken": "2 In–O", "bonds_made": "1 In–O"}, "saddle": {"its_unstable_mode_moves_most": "H", "hydrogen": [{"nearest_O_Å": 1.525, "its_metals": "In at 1.86 Å (5 O)", "Bader_charge_e": -0.05}], "atoms_within_3.5_Å_of_the_moving_H_xyz": "H 0.00 0.00 0.00; O -1.29 -0.46 -0.66; In 0.45 1.46 -1.06; O 1.24 -2.11 -1.04; O 0.91 -1.33 2.16; In -1.40 -0.76 2.28; O -0.36 1.13 2.54; O -0.85 2.69 0.03; In -0.54 -1.63 -2.28; O 0.55 0.19 -2.88; In 1.77 0.67 2.29; In 0.41 -2.93 0.74; O -1.52 -2.60 1.29; O -2.87 0.80 1.52; In -3.32 0.05 -0.51", "imaginary_wavenumber_cm⁻¹": 1343}, "end": {"hydrogen_is": "a hydroxyl", "hydrogen": [{"nearest_O_Å": 1.005, "next_O_Å": 1.6, "between_those_O_Å": 2.57, "nearest_O's_metals": "In at 2.10 Å (5 O), In at 2.15 Å (6 O)", "Bader_charge_e": 0.62}], "trapped_electrons": {"of_the_highest_filled_level": "In with 3 O has 22% (and gains 0.70 e), In with 5 O has 12% (and gains 0.32 e)", "closest_of_those_metals": "In–In at 3.05 Å, against 3.75 in the perfect film"}}, "end_over_the_start_eV": {"r²SCAN": -0.18, "HSE06": -0.29, "DD-PBE0": -0.29, "HISS": -0.11, "HSE06, relaxed": -0.29}, "barrier_eV": {"r²SCAN": 1.77, "HSE06": 1.83, "DD-PBE0": 1.84, "HISS": 2.11, "HSE06, relaxed": 1.83}, "barrier's_range_across_methods": {"eV": 0.33, "percent_of_their_mean": 18}, "zero-point_change_eV": -0.05, "rates": {"100 °C": {"prefactor_THz": 420.0, "log10_of_the_rate_per_second": {"r²SCAN": -9.3, "HSE06": -10.1, "DD-PBE0": -10.2, "HISS": -13.9, "HSE06, relaxed": -10.0}, "range_in_decades": 4.5, "H's_rate_over_D's": 3.7}, "250 °C": {"prefactor_THz": 150.0, "log10_of_the_rate_per_second": {"r²SCAN": -2.9, "HSE06": -3.4, "DD-PBE0": -3.5, "HISS": -6.1, "HSE06, relaxed": -3.4}, "range_in_decades": 3.2, "H's_rate_over_D's": 2.0}, "400 °C": {"prefactor_THz": 110.0, "log10_of_the_rate_per_second": {"r²SCAN": 0.7, "HSE06": 0.3, "DD-PBE0": 0.3, "HISS": -1.8, "HSE06, relaxed": 0.4}, "range_in_decades": 2.5, "H's_rate_over_D's": 1.7}}}]}], "note_on_the_runs": "A run of rough relaxations has up to four, with the time of all and the steps of the longest.", "run_times": ["rough r²SCAN relaxations of a search, in our DFT code, 9 runs (156 atoms): 458 to 1,949 s each on 4 vCPUs (AMD EPYC, Intel Xeon).", "rough r²SCAN bands, with their saddles and descents, in our DFT code, 21 runs (156 atoms): 322 to 4,420 s each on 4 vCPUs (AMD EPYC, Intel Xeon).", "r²SCAN saddle search and single point, in our DFT code, 4 runs (156 atoms): 310 to 546 s each on 8 vCPUs (AMD EPYC).", "single points in HSE06, DD-PBE0, HISS, with the search for lower states, in our DFT code, 6 runs (156 atoms): 44 to 145 s each on one H100.", "HSE06 saddle search and single point, in our DFT code, 3 runs (156 atoms): 32 to 41 s each on one H100.", "r²SCAN relaxation and single point, in our DFT code, 3 runs (156 atoms): 260 to 994 s each on 8 vCPUs (AMD EPYC).", "HSE06 relaxation and single point, in our DFT code, 3 runs (156 atoms): 23 to 30 s each on one H100.", "the whole cell's rough r²SCAN force constants, by finite differences, in our DFT code, 4 runs (156 atoms): 176 to 201 s each on one H100."]}